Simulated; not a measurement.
{"material": "Fm-3m MgS(100) on Pnma P₂O₅(100)", "family": "junctions of semiconductors and insulators", "design": {"substrate": "P2O5", "film": "MgS", "fit": 1}, "method": "One abrupt interface between two stoichiometric slabs in vacuum, at 0 K, with the film strained to the substrate. Indices are on the axes of each space group's standard setting. Each crystal was relaxed beforehand in r²SCAN+rVV10 in VASP. The learned potential PET-MAD ranked its faces and endings, and with D3 chose the arrangement, and but for magnetic metals and some other magnets set the film's thinning and inner displacements and each slab's far face, which DFT holds as they are. r²SCAN+rVV10 in our DFT code (PAW, 480 eV, dipole correction) relaxed up to 6 Å on each side of the interface, and the same atoms of each slab alone, for up to three pairs of endings. The values are those of the pair with the highest work of separation less the cost of its two cuts, which is the potential's less what the bare slabs gain in DFT. Band edges are those of the unstrained bulk crystals in HSE06, plus any spin–orbit shift from r²SCAN in VASP, lined up by the atoms' potentials in each slab's middle, and followed to the interface along any field there.", "check_against_measurements": {"summary": "The valence offsets were compared with published measurements on 103 pairs, whatever face was measured, and the conduction offsets on 40, many of them derived from measured gaps. They were 0.91 and 0.93 eV off (root mean square). Half of the valence offsets were within 0.38 eV, but 19 missed by over 1 eV, and the worst by 3.9 eV. Sorted afterwards, those with a face that is said to be made neutral by a partly filled plane, or with a warning of a field, did no better than predicting no change, and those with a gap of over 6 eV were about 1.2 eV off. The work and the dipole are unchecked. About a fifth of the library was added after this comparison: most of its magnets, ordered alloys and semimetals, every crystal of over 24 atoms, and those with Pr, Nd or a noble gas.", "properties": {"valence offset": {"bar": "missed, with a mean error in a change of 0.92 eV, against a bar of 0.35 and 1.76 for predicting no change", "least_change_taken_as_resolved": "0.95 eV"}, "conduction offset": {"bar": "missed, with a mean error in a change of 0.70 eV, against a bar of 0.35 and 1.42 for predicting no change", "least_change_taken_as_resolved": "0.95 eV"}}}, "known_limit": "Our DFT code often warns that a k-mesh, which is shifted off Γ, lacks the crystal's symmetry. For 107 bulk crystals with that warning, the HSE06 gaps were within 0.1 eV of VASP's. Its effect on the slabs is untested.", "warnings": ["Only those faces of P₂O₅ that have small cells were tried, so it may have one of lower energy.", "Nothing tests how far the two crystals would react in time, or whether this interface could be grown. Other faces, endings or oxygen contents can give very different values."], "substrate": {"formula": "P2O5", "space_group": "Pnma", "lattice_lengths_A": [9.046, 4.888, 7.095], "face": "(100)", "cells_in_the_ending": 1, "outer_planes_before_relaxing": "O, P at 1.4 Å, O₃ at 1.7 Å, PO at 2.6 Å", "on_the_relaxed_bare_face": "each element's outermost atom lies at a depth of 0.0 Å for O and 1.3 Å for P", "hse06_gap_eV": 7.61, "r2scan_rvv10_gap_without_spin_orbit_coupling_eV": 6.35, "spin_orbit_coupling_included": false, "bare_ionisation_energy_eV": 10.91, "bare_electron_affinity_eV": 3.31}, "film": {"formula": "MgS", "space_group": "Fm-3m", "lattice_lengths_A": [5.18, 5.18, 5.18], "face": "(100)", "cells_in_the_ending": 1, "outer_planes_before_relaxing": "MgS, MgS at 2.6 Å", "on_the_relaxed_bare_face": "each element's outermost atom lies at a depth of 0.0 Å for S and 0.2 Å for Mg", "note": "The lattice lengths are the unstrained crystal's, and the bare levels the strained film's.", "hse06_gap_eV": 3.83, "r2scan_rvv10_gap_without_spin_orbit_coupling_eV": 3.46, "spin_orbit_coupling_included": false, "bare_ionisation_energy_eV": 6.0, "bare_electron_affinity_eV": 2.17}, "fit": "8 cells of MgS(100) on 3 of P₂O₅(100), with [011] along [001], in 104.0 Å² and 280 atoms; the film is strained by +0.1% and −3.2% in the plane and +1.1% along its normal", "values": {"valence_offset_eV": 5.52, "conduction_offset_eV": 1.75, "work_of_separation_J_per_m2": 0.26, "shortest_distance_across_A": 2.12, "interface_dipole_eV": 0.61, "alignment": "staggered (type II), with the lower conduction edge in P₂O₅ and the higher valence edge in MgS"}, "standard_errors": {}, "definitions": {"valence_offset_eV": "The film's valence edge less the substrate's.", "conduction_offset_eV": "The film's conduction edge less the substrate's.", "work_of_separation_J_per_m2": "The energy to part the interface into two relaxed slabs, with the film still strained.", "shortest_distance_across_A": "The shortest distance between an atom of the substrate and one of the film.", "interface_dipole_eV": "How far joining raises the film's levels against the substrate's, from where a common vacuum level puts them."}, "search": ["the learned potential PET-MAD, with D3's dispersion, relaxed 32 placings, and has a work of separation of 0.51 J/m² for this one", "P₂O₅ ends, before relaxing and in one cell of its face, in O, P at 1.4 Å, O₃ at 1.7 Å, PO at 2.6 Å", "MgS ends, before relaxing and in one cell of its face, in MgS, MgS at 2.6 Å"], "other_endings": [], "bonding": "shortest distance across 2.12 Å (Mg–O, the film's atom first); contacts within 1.17 times their covalent radii and 0.7 Å of both atoms' shortest: Mg–O 2.9 per nm² at 2.12–2.23 Å", "structure": {"cell_A": [[0.0, 7.095, 0.0], [-14.663, 0.0, 0.0], [0.0, 0.0, 50.4]], "symbols": "O P O O O O P P O O O O P O O P O O O O P P O O O O P O O P O O O O P P O O O O P O O P O O O O P P O O O O P O O P O O O O P P O O O O P O O P O O O O P P O O O O P O O P O O O O P P O O O O P O O P O O O O P P O O O O P O O P O O O O P P O O O O P O O P O O O O P P O O O O P O O P O O O O P P O O O O P O O P O O O O P P O O O O P O Mg S Mg S Mg S Mg S Mg S Mg S Mg S Mg S Mg S Mg S Mg S Mg S Mg S Mg S Mg S Mg S Mg S Mg S Mg S Mg S Mg S Mg S Mg S Mg S Mg S Mg S Mg S Mg S Mg S Mg S Mg S Mg S Mg S Mg S Mg S Mg S Mg S Mg S Mg S Mg S Mg S Mg S Mg S Mg S Mg S Mg S Mg S Mg S Mg S Mg S Mg S Mg S Mg S Mg S Mg S Mg S", "substrate_atoms": 168, "positions_from_the_learned_potential_A": [[-6.12, 6.56, 6.74], [-6.11, 5.93, 8.03], [-4.88, 4.97, 8.31], [-7.32, 4.96, 8.33], [-6.11, 2.23, 8.44], [-6.11, 6.87, 9.31], [-8.55, 4.91, 9.32], [-6.11, 1.34, 9.57], [-8.56, 3.37, 9.67], [-8.56, 5.88, 10.39], [-9.77, 1.43, 10.56], [-7.34, 1.43, 10.56], [-8.55, 2.37, 10.88], [-6.11, 4.16, 11.23], [-8.55, 2.89, 12.24], [-6.11, 4.65, 12.6], [-4.89, 5.58, 12.95], [-7.32, 5.58, 12.95], [-6.11, 1.13, 13.03], [-6.11, 3.62, 13.78], [-8.55, 5.63, 13.93], [-6.11, 2.08, 14.11], [-8.55, 0.07, 14.26], [-8.55, 4.67, 15.01], [-9.77, 2.03, 15.09], [-7.34, 2.03, 15.09], [-8.55, 1.11, 15.43], [-6.11, 6.48, 15.76], [-8.55, 0.62, 16.8], [-6.11, 5.99, 17.13], [-4.89, 5.06, 17.47], [-7.32, 5.06, 17.47], [-6.11, 2.42, 17.55], [-6.11, 7.03, 18.3], [-8.55, 5.02, 18.45], [-6.11, 1.47, 18.63], [-8.55, 3.48, 18.78], [-8.55, 5.97, 19.53], [-9.77, 1.51, 19.61], [-7.34, 1.51, 19.61], [-8.55, 2.44, 19.94], [-6.12, 4.24, 20.23], [-8.55, 2.95, 21.32], [-6.13, 4.78, 21.57], [-4.88, 5.66, 21.95], [-7.31, 5.75, 21.91], [-6.15, 1.22, 22.12], [-6.22, 3.77, 22.78], [-8.55, 5.8, 22.88], [-6.14, 2.25, 23.12], [-8.56, 0.27, 23.18], [-8.55, 4.93, 24.03], [-9.79, 2.16, 24.2], [-7.3, 2.15, 24.21], [-8.55, 1.22, 24.42], [-8.55, 0.56, 25.71], [-1.24, 6.56, 6.74], [-1.22, 5.93, 8.03], [-14.66, 4.97, 8.31], [-2.44, 4.96, 8.33], [-1.22, 2.23, 8.44], [-1.22, 6.87, 9.31], [-3.66, 4.91, 9.32], [-1.22, 1.34, 9.57], [-3.67, 3.37, 9.67], [-3.67, 5.88, 10.39], [-4.88, 1.43, 10.56], [-2.45, 1.43, 10.56], [-3.67, 2.37, 10.88], [-1.22, 4.16, 11.23], [-3.67, 2.89, 12.24], [-1.22, 4.65, 12.6], [-0.01, 5.58, 12.95], [-2.44, 5.58, 12.95], [-1.22, 1.13, 13.03], [-1.22, 3.62, 13.78], [-3.67, 5.63, 13.93], [-1.22, 2.08, 14.11], [-3.67, 0.07, 14.26], [-3.67, 4.67, 15.01], [-4.88, 2.03, 15.09], [-2.45, 2.03, 15.09], [-3.67, 1.11, 15.43], [-1.22, 6.48, 15.76], [-3.67, 0.62, 16.8], [-1.22, 5.99, 17.13], [-0.01, 5.06, 17.47], [-2.44, 5.06, 17.47], [-1.22, 2.42, 17.55], [-1.22, 7.03, 18.3], [-3.67, 5.02, 18.45], [-1.22, 1.47, 18.63], [-3.67, 3.48, 18.78], [-3.67, 5.97, 19.53], [-4.88, 1.51, 19.61], [-2.45, 1.51, 19.61], [-3.67, 2.44, 19.95], [-1.23, 4.03, 20.51], [-3.69, 2.92, 21.33], [-1.22, 4.59, 21.84], [-0.01, 5.56, 22.13], [-2.42, 5.56, 22.14], [-1.22, 1.15, 22.34], [-1.22, 3.62, 23.12], [-3.72, 5.72, 23.01], [-1.22, 2.08, 23.44], [-3.69, 0.2, 23.23], [-3.83, 4.91, 24.2], [-4.83, 2.29, 24.02], [-2.43, 1.93, 24.48], [-3.83, 1.17, 24.46], [-4.25, 0.54, 25.7], [-11.01, 6.56, 6.74], [-11.0, 5.93, 8.03], [-9.77, 4.97, 8.31], [-12.21, 4.96, 8.33], [-11.0, 2.23, 8.44], [-11.0, 6.87, 9.31], [-13.44, 4.91, 9.32], [-11.0, 1.34, 9.57], [-13.45, 3.37, 9.67], [-13.44, 5.88, 10.39], [-14.65, 1.43, 10.56], [-12.23, 1.43, 10.56], [-13.44, 2.37, 10.88], [-11.0, 4.16, 11.23], [-13.44, 2.89, 12.24], [-11.0, 4.65, 12.6], [-9.78, 5.58, 12.95], [-12.21, 5.58, 12.95], [-11.0, 1.13, 13.03], [-11.0, 3.62, 13.78], [-13.44, 5.63, 13.93], [-11.0, 2.08, 14.11], [-13.44, 0.07, 14.26], [-13.44, 4.67, 15.01], [-14.66, 2.03, 15.09], [-12.23, 2.03, 15.09], [-13.44, 1.11, 15.43], [-11.0, 6.48, 15.76], [-13.44, 0.62, 16.8], [-11.0, 5.99, 17.13], [-9.78, 5.06, 17.47], [-12.21, 5.06, 17.47], [-11.0, 2.42, 17.55], [-11.0, 7.03, 18.3], [-13.44, 5.02, 18.45], [-11.0, 1.47, 18.63], [-13.44, 3.48, 18.78], [-13.44, 5.97, 19.53], [-14.66, 1.51, 19.61], [-12.23, 1.51, 19.61], [-13.44, 2.44, 19.95], [-10.99, 4.24, 20.23], [-13.41, 2.93, 21.33], [-10.97, 4.77, 21.57], [-9.78, 5.74, 21.91], [-12.21, 5.67, 21.96], [-10.95, 1.22, 22.12], [-10.89, 3.77, 22.78], [-13.38, 5.72, 23.01], [-10.96, 2.25, 23.12], [-13.42, 0.21, 23.23], [-13.28, 4.91, 24.2], [-0.01, 1.93, 24.48], [-12.27, 2.29, 24.02], [-13.28, 1.17, 24.46], [-12.86, 0.54, 25.7], [-12.21, 0.6, 43.47], [-14.04, 5.92, 43.66], [-14.04, 5.92, 41.03], [-12.21, 4.15, 40.95], [-1.21, 4.15, 38.36], [-14.04, 5.92, 38.36], [-14.04, 5.92, 35.74], [-1.21, 0.6, 35.74], [-1.21, 4.15, 33.12], [-14.04, 5.92, 33.12], [-14.03, 5.92, 30.47], [-1.22, 4.14, 30.61], [-1.22, 4.15, 28.09], [-14.1, 5.89, 27.93], [-8.55, 0.6, 43.47], [-10.38, 5.92, 43.66], [-10.38, 5.92, 41.03], [-8.55, 4.15, 40.95], [-12.21, 4.15, 38.36], [-10.38, 5.92, 38.36], [-10.38, 5.92, 35.74], [-12.21, 0.6, 35.74], [-12.21, 4.15, 33.12], [-10.38, 5.92, 33.12], [-10.38, 5.94, 30.4], [-12.2, 4.14, 30.57], [-12.23, 4.16, 28.03], [-10.42, 5.9, 27.84], [-4.88, 0.6, 43.47], [-6.71, 5.92, 43.66], [-6.71, 5.92, 41.03], [-4.88, 4.15, 40.95], [-8.55, 4.15, 38.36], [-6.71, 5.92, 38.36], [-6.71, 5.92, 35.74], [-8.55, 0.6, 35.74], [-8.55, 4.15, 33.12], [-6.71, 5.92, 33.12], [-6.72, 5.94, 30.4], [-8.55, 4.14, 30.53], [-8.55, 4.16, 27.96], [-6.68, 5.9, 27.84], [-1.22, 0.6, 43.47], [-3.05, 5.92, 43.66], [-3.05, 5.92, 41.03], [-1.21, 4.15, 40.95], [-4.88, 4.15, 38.36], [-3.05, 5.92, 38.36], [-3.05, 5.92, 35.74], [-4.88, 0.6, 35.74], [-4.88, 4.15, 33.12], [-3.05, 5.92, 33.12], [-3.07, 5.92, 30.47], [-4.89, 4.14, 30.57], [-4.87, 4.16, 28.03], [-3.0, 5.89, 27.93], [-12.21, 4.15, 43.47], [-14.04, 2.37, 43.66], [-14.04, 2.37, 41.03], [-12.21, 0.6, 40.95], [-1.21, 0.6, 38.36], [-14.04, 2.38, 38.36], [-14.04, 2.38, 35.74], [-1.21, 4.15, 35.74], [-1.21, 0.6, 33.12], [-14.04, 2.38, 33.12], [-14.03, 2.37, 30.47], [-1.22, 0.6, 30.6], [-1.22, 0.59, 28.11], [-14.09, 2.4, 27.92], [-8.55, 4.15, 43.47], [-10.38, 2.37, 43.66], [-10.38, 2.37, 41.03], [-8.55, 0.6, 40.95], [-12.21, 0.6, 38.36], [-10.38, 2.38, 38.36], [-10.38, 2.38, 35.74], [-12.21, 4.15, 35.74], [-12.21, 0.6, 33.12], [-10.38, 2.38, 33.12], [-10.38, 2.35, 30.39], [-12.21, 0.6, 30.52], [-12.28, 0.58, 27.73], [-10.42, 2.4, 27.82], [-4.88, 4.15, 43.47], [-6.71, 2.37, 43.66], [-6.71, 2.37, 41.03], [-4.88, 0.6, 40.95], [-8.55, 0.6, 38.36], [-6.71, 2.38, 38.36], [-6.71, 2.38, 35.74], [-8.55, 4.15, 35.74], [-8.55, 0.6, 33.12], [-6.71, 2.38, 33.12], [-6.71, 2.35, 30.39], [-8.55, 0.6, 30.49], [-8.55, 0.59, 27.75], [-6.68, 2.4, 27.82], [-1.22, 4.15, 43.47], [-3.05, 2.37, 43.66], [-3.05, 2.37, 41.03], [-1.21, 0.6, 40.95], [-4.88, 0.6, 38.36], [-3.05, 2.38, 38.36], [-3.05, 2.38, 35.74], [-4.88, 4.15, 35.74], [-4.88, 0.6, 33.12], [-3.05, 2.38, 33.12], [-3.07, 2.37, 30.47], [-4.88, 0.6, 30.52], [-4.82, 0.59, 27.73], [-3.0, 2.4, 27.92]], "relaxed_positions_A": [[-6.12, 6.56, 6.74], [-6.11, 5.93, 8.03], [-4.88, 4.97, 8.31], [-7.32, 4.96, 8.33], [-6.11, 2.23, 8.44], [-6.11, 6.87, 9.31], [-8.55, 4.91, 9.32], [-6.11, 1.34, 9.57], [-8.56, 3.37, 9.67], [-8.56, 5.88, 10.39], [-9.77, 1.43, 10.56], [-7.34, 1.43, 10.56], [-8.55, 2.37, 10.88], [-6.11, 4.16, 11.23], [-8.55, 2.89, 12.24], [-6.11, 4.65, 12.6], [-4.89, 5.58, 12.95], [-7.32, 5.58, 12.95], [-6.11, 1.13, 13.03], [-6.11, 3.62, 13.78], [-8.55, 5.63, 13.93], [-6.11, 2.08, 14.11], [-8.55, 0.07, 14.26], [-8.55, 4.67, 15.01], [-9.77, 2.03, 15.09], [-7.34, 2.03, 15.09], [-8.55, 1.11, 15.43], [-6.11, 6.48, 15.76], [-8.55, 0.62, 16.8], [-6.11, 5.99, 17.13], [-4.89, 5.06, 17.47], [-7.32, 5.06, 17.47], [-6.11, 2.42, 17.55], [-6.11, 7.03, 18.3], [-8.55, 5.02, 18.45], [-6.11, 1.47, 18.63], [-8.55, 3.48, 18.78], [-8.55, 5.97, 19.53], [-9.77, 1.51, 19.61], [-7.34, 1.51, 19.61], [-8.55, 2.45, 19.96], [-6.12, 4.26, 20.24], [-8.55, 2.96, 21.32], [-6.13, 4.77, 21.6], [-4.89, 5.66, 21.96], [-7.32, 5.75, 21.92], [-6.16, 1.24, 22.11], [-6.21, 3.76, 22.79], [-8.55, 5.81, 22.91], [-6.14, 2.24, 23.15], [-8.55, 0.27, 23.2], [-8.55, 4.9, 24.03], [-9.79, 2.15, 24.22], [-7.31, 2.15, 24.22], [-8.55, 1.21, 24.47], [-8.55, 0.52, 25.73], [-1.24, 6.56, 6.74], [-1.22, 5.93, 8.03], [-14.66, 4.97, 8.31], [-2.44, 4.96, 8.33], [-1.22, 2.23, 8.44], [-1.22, 6.87, 9.31], [-3.66, 4.91, 9.32], [-1.22, 1.34, 9.57], [-3.67, 3.37, 9.67], [-3.67, 5.88, 10.39], [-4.88, 1.43, 10.56], [-2.45, 1.43, 10.56], [-3.67, 2.37, 10.88], [-1.22, 4.16, 11.23], [-3.67, 2.89, 12.24], [-1.22, 4.65, 12.6], [-0.01, 5.58, 12.95], [-2.44, 5.58, 12.95], [-1.22, 1.13, 13.03], [-1.22, 3.62, 13.78], [-3.67, 5.63, 13.93], [-1.22, 2.08, 14.11], [-3.67, 0.07, 14.26], [-3.67, 4.67, 15.01], [-4.88, 2.03, 15.09], [-2.45, 2.03, 15.09], [-3.67, 1.11, 15.43], [-1.22, 6.48, 15.76], [-3.67, 0.62, 16.8], [-1.22, 5.99, 17.13], [-0.01, 5.06, 17.47], [-2.44, 5.06, 17.47], [-1.22, 2.42, 17.55], [-1.22, 7.03, 18.3], [-3.67, 5.02, 18.45], [-1.22, 1.47, 18.63], [-3.67, 3.48, 18.78], [-3.67, 5.97, 19.53], [-4.88, 1.51, 19.61], [-2.45, 1.51, 19.61], [-3.67, 2.45, 19.97], [-1.22, 4.03, 20.51], [-3.69, 2.93, 21.34], [-1.22, 4.58, 21.86], [-0.02, 5.56, 22.13], [-2.43, 5.56, 22.13], [-1.22, 1.16, 22.32], [-1.22, 3.62, 23.12], [-3.72, 5.72, 23.03], [-1.22, 2.06, 23.45], [-3.68, 0.2, 23.24], [-3.81, 4.86, 24.18], [-4.82, 2.28, 24.02], [-2.44, 1.92, 24.47], [-3.83, 1.15, 24.5], [-4.27, 0.48, 25.69], [-11.01, 6.56, 6.74], [-11.0, 5.93, 8.03], [-9.77, 4.97, 8.31], [-12.21, 4.96, 8.33], [-11.0, 2.23, 8.44], [-11.0, 6.87, 9.31], [-13.44, 4.91, 9.32], [-11.0, 1.34, 9.57], [-13.45, 3.37, 9.67], [-13.44, 5.88, 10.39], [-14.65, 1.43, 10.56], [-12.23, 1.43, 10.56], [-13.44, 2.37, 10.88], [-11.0, 4.16, 11.23], [-13.44, 2.89, 12.24], [-11.0, 4.65, 12.6], [-9.78, 5.58, 12.95], [-12.21, 5.58, 12.95], [-11.0, 1.13, 13.03], [-11.0, 3.62, 13.78], [-13.44, 5.63, 13.93], [-11.0, 2.08, 14.11], [-13.44, 0.07, 14.26], [-13.44, 4.67, 15.01], [-14.66, 2.03, 15.09], [-12.23, 2.03, 15.09], [-13.44, 1.11, 15.43], [-11.0, 6.48, 15.76], [-13.44, 0.62, 16.8], [-11.0, 5.99, 17.13], [-9.78, 5.06, 17.47], [-12.21, 5.06, 17.47], [-11.0, 2.42, 17.55], [-11.0, 7.03, 18.3], [-13.44, 5.02, 18.45], [-11.0, 1.47, 18.63], [-13.44, 3.48, 18.78], [-13.44, 5.97, 19.53], [-14.66, 1.51, 19.61], [-12.23, 1.51, 19.61], [-13.44, 2.45, 19.97], [-10.99, 4.26, 20.24], [-13.41, 2.93, 21.34], [-10.97, 4.77, 21.6], [-9.79, 5.75, 21.92], [-12.22, 5.66, 21.96], [-10.95, 1.24, 22.11], [-10.89, 3.76, 22.79], [-13.39, 5.72, 23.03], [-10.97, 2.24, 23.15], [-13.43, 0.2, 23.24], [-13.29, 4.86, 24.18], [-0.0, 1.92, 24.48], [-12.29, 2.28, 24.02], [-13.28, 1.15, 24.5], [-12.83, 0.48, 25.69], [-12.22, 0.57, 43.48], [-14.05, 5.89, 43.67], [-14.05, 5.89, 41.04], [-12.22, 4.12, 40.95], [-1.22, 4.12, 38.37], [-14.05, 5.9, 38.37], [-14.05, 5.9, 35.75], [-1.22, 0.58, 35.75], [-1.22, 4.12, 33.13], [-14.05, 5.9, 33.13], [-14.04, 5.9, 30.49], [-1.22, 4.12, 30.58], [-1.22, 4.13, 28.1], [-14.1, 5.87, 27.88], [-8.55, 0.57, 43.48], [-10.38, 5.89, 43.67], [-10.38, 5.89, 41.04], [-8.55, 4.12, 40.95], [-12.22, 4.12, 38.37], [-10.38, 5.9, 38.37], [-10.38, 5.9, 35.75], [-12.22, 0.58, 35.75], [-12.22, 4.12, 33.13], [-10.38, 5.9, 33.13], [-10.38, 5.91, 30.43], [-12.21, 4.12, 30.54], [-12.23, 4.13, 28.04], [-10.41, 5.87, 27.79], [-4.89, 0.57, 43.48], [-6.72, 5.89, 43.67], [-6.72, 5.89, 41.04], [-4.88, 4.12, 40.95], [-8.55, 4.12, 38.37], [-6.72, 5.9, 38.37], [-6.72, 5.9, 35.75], [-8.55, 0.58, 35.75], [-8.55, 4.12, 33.13], [-6.72, 5.9, 33.13], [-6.72, 5.91, 30.43], [-8.55, 4.12, 30.5], [-8.55, 4.13, 27.99], [-6.69, 5.87, 27.79], [-1.22, 0.57, 43.48], [-3.05, 5.89, 43.67], [-3.05, 5.89, 41.04], [-1.22, 4.12, 40.95], [-4.88, 4.12, 38.37], [-3.05, 5.9, 38.37], [-3.05, 5.9, 35.75], [-4.88, 0.58, 35.75], [-4.88, 4.12, 33.13], [-3.05, 5.9, 33.13], [-3.06, 5.9, 30.49], [-4.89, 4.12, 30.54], [-4.87, 4.13, 28.04], [-3.0, 5.87, 27.88], [-12.22, 4.12, 43.48], [-14.05, 2.35, 43.67], [-14.05, 2.35, 41.04], [-12.22, 0.57, 40.95], [-1.22, 0.58, 38.37], [-14.05, 2.35, 38.37], [-14.05, 2.35, 35.75], [-1.22, 4.12, 35.75], [-1.22, 0.58, 33.13], [-14.05, 2.35, 33.13], [-14.04, 2.35, 30.49], [-1.22, 0.58, 30.57], [-1.22, 0.57, 28.11], [-14.09, 2.38, 27.84], [-8.55, 4.12, 43.48], [-10.38, 2.35, 43.67], [-10.38, 2.35, 41.04], [-8.55, 0.57, 40.95], [-12.22, 0.58, 38.37], [-10.38, 2.35, 38.37], [-10.38, 2.35, 35.75], [-12.22, 4.12, 35.75], [-12.22, 0.58, 33.13], [-10.38, 2.35, 33.13], [-10.38, 2.34, 30.43], [-12.22, 0.58, 30.48], [-12.26, 0.56, 27.85], [-10.41, 2.37, 27.75], [-4.89, 4.12, 43.48], [-6.72, 2.35, 43.67], [-6.72, 2.35, 41.04], [-4.88, 0.57, 40.95], [-8.55, 0.58, 38.37], [-6.72, 2.35, 38.37], [-6.72, 2.35, 35.75], [-8.55, 4.12, 35.75], [-8.55, 0.58, 33.13], [-6.72, 2.35, 33.13], [-6.72, 2.34, 30.43], [-8.55, 0.58, 30.46], [-8.55, 0.56, 27.85], [-6.69, 2.37, 27.75], [-1.22, 4.12, 43.48], [-3.05, 2.35, 43.67], [-3.05, 2.35, 41.04], [-1.22, 0.57, 40.95], [-4.88, 0.58, 38.37], [-3.05, 2.35, 38.37], [-3.05, 2.35, 35.75], [-4.88, 4.12, 35.75], [-4.88, 0.58, 33.13], [-3.05, 2.35, 33.13], [-3.06, 2.35, 30.49], [-4.88, 0.58, 30.48], [-4.84, 0.56, 27.85], [-3.01, 2.38, 27.84]], "largest_force_eV_per_A": 0.043}, "run_times": ["structure search with the learned potential PET-MAD and D3 (280 atoms): 992 s on 16 vCPUs (Intel Xeon).", "r²SCAN+rVV10 potentials and edges of a bulk crystal in our DFT code, 2 runs (2 to 28 atoms): 3 to 7 s each on 16 vCPUs (AMD EPYC).", "HSE06 band edges of a bulk crystal in our DFT code (28 atoms): 6 s on 60 vCPUs (AMD EPYC).", "HSE06 band edges of a bulk crystal in our DFT code (2 atoms): 4 s on 16 vCPUs (AMD EPYC).", "r²SCAN+rVV10 relaxation of a slab in our DFT code, 3 runs (112 to 280 atoms): 70 to 1,357 s each on 16 vCPUs (Intel Xeon).", "r²SCAN+rVV10 single point of a slab in our DFT code, 3 runs (112 to 280 atoms): 57 to 491 s each on 16 vCPUs (Intel Xeon)."]}